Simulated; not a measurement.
{"series": "Diffusion of Pt along interfaces of Ru (hcp)", "what_changes": "the liner or cap", "about": "These values are gathered from the members' own records, and the series may have further members that aren't given here. A pair of members is compared in the methods that have both. The methods disagree on it if two put it in opposite orders, each by more than any stated margin, and it's otherwise too close to tell if one is within that margin. Signs are counted likewise. A percentage is null where the mean size is within the margin. Agreement between methods doesn't show that they're right.", "quantities": [{"quantity": "activation energy in the easiest direction, in eV", "methods_and_checks": ["r²SCAN forms and saddles in the DFT code, from a learned potential's search, with the other methods as single points on those structures, scaled to their own lattices. They're at 0 K, with one defect in a small periodic cell. Each activation energy counts from the lowest state in its own cell, so an interface that binds the mover can have a higher one than the crystal and still carry more. H, B, C, N and O were made to travel only as interstitials. Guests weren't tried inside the liner or cap. This sort missed its lab check, of activation energies along wires' interfaces. Differences between liners or caps were off by 0.39 eV, or 128% of their measured size. Real liners and caps are often amorphous, and ours are crystals."], "members": [{"member": "coincidence interface of Ru(0001) with Ti-terminated TiN(111)", "r²SCAN": 4.03, "PBEsol": 4.24, "RPBE": 3.74}, {"member": "coincidence interface of Ru(0001) with β-Si3N4(0001)", "r²SCAN": 3.92, "PBEsol": 3.97, "RPBE": 3.68}], "agreement": {"margin": 0.05, "all methods": {"on_each_member's_sign": {"agree": 2, "disagree": 0}, "on_each_pair's_order": {"agree": 1, "disagree": 0}}, "PBEsol against r²SCAN": {"on_each_member's_sign": {"agree": 2, "disagree": 0}, "on_each_pair's_order": {"agree": 1, "disagree": 0}, "mean_difference": 0.13, "mean_absolute_difference_as_percent_of_the_mean_size": 3.3, "mean_absolute_difference_in_changes_between_members_as_percent_of_their_mean_size": 145.5}, "RPBE against r²SCAN": {"on_each_member's_sign": {"agree": 2, "disagree": 0}, "on_each_pair's_order": {"agree": 1, "disagree": 0}, "mean_difference": -0.265, "mean_absolute_difference_as_percent_of_the_mean_size": 6.7, "mean_absolute_difference_in_changes_between_members_as_percent_of_their_mean_size": 45.5}}}, {"quantity": "segregation energy of the lowest state, in eV (negative where it's bound)", "methods_and_checks": ["r²SCAN forms and saddles in the DFT code, from a learned potential's search, with the other methods as single points on those structures, scaled to their own lattices. They're at 0 K, with one defect in a small periodic cell. Each activation energy counts from the lowest state in its own cell, so an interface that binds the mover can have a higher one than the crystal and still carry more. H, B, C, N and O were made to travel only as interstitials. Guests weren't tried inside the liner or cap. This sort missed its lab check, of activation energies along wires' interfaces. Differences between liners or caps were off by 0.39 eV, or 128% of their measured size. Real liners and caps are often amorphous, and ours are crystals."], "members": [{"member": "coincidence interface of Ru(0001) with Ti-terminated TiN(111)", "r²SCAN": -0.69, "PBEsol": -0.66, "RPBE": -0.63}, {"member": "coincidence interface of Ru(0001) with β-Si3N4(0001)", "r²SCAN": -0.76, "PBEsol": -0.64, "RPBE": -0.67}], "agreement": {"margin": 0.05, "all methods": {"on_each_member's_sign": {"agree": 2, "disagree": 0}, "on_each_pair's_order": {"agree": 0, "disagree": 0, "too_close_to_tell": 1}}, "PBEsol against r²SCAN": {"on_each_member's_sign": {"agree": 2, "disagree": 0}, "on_each_pair's_order": {"agree": 0, "disagree": 0, "too_close_to_tell": 1}, "mean_difference": 0.075, "mean_absolute_difference_as_percent_of_the_mean_size": 10.3, "mean_absolute_difference_in_changes_between_members_as_percent_of_their_mean_size": 128.6}, "RPBE against r²SCAN": {"on_each_member's_sign": {"agree": 2, "disagree": 0}, "on_each_pair's_order": {"agree": 0, "disagree": 0, "too_close_to_tell": 1}, "mean_difference": 0.075, "mean_absolute_difference_as_percent_of_the_mean_size": 10.3, "mean_absolute_difference_in_changes_between_members_as_percent_of_their_mean_size": 42.9}}}, {"quantity": "activation energy in the easiest direction less the perfect crystal's, in eV", "methods_and_checks": ["r²SCAN forms and saddles in the DFT code, from a learned potential's search, with the other methods as single points on those structures, scaled to their own lattices. They're at 0 K, with one defect in a small periodic cell. Each activation energy counts from the lowest state in its own cell, so an interface that binds the mover can have a higher one than the crystal and still carry more. H, B, C, N and O were made to travel only as interstitials. Guests weren't tried inside the liner or cap. This sort missed its lab check, of activation energies along wires' interfaces. Differences between liners or caps were off by 0.39 eV, or 128% of their measured size. Real liners and caps are often amorphous, and ours are crystals."], "members": [{"member": "coincidence interface of Ru(0001) with Ti-terminated TiN(111)", "r²SCAN": -1.0, "PBEsol": -1.1, "RPBE": -0.95}, {"member": "coincidence interface of Ru(0001) with β-Si3N4(0001)", "r²SCAN": -1.1, "PBEsol": -1.37, "RPBE": -1.0}], "agreement": {"margin": 0.05, "all methods": {"on_each_member's_sign": {"agree": 2, "disagree": 0}, "on_each_pair's_order": {"agree": 0, "disagree": 0, "too_close_to_tell": 1}}, "PBEsol against r²SCAN": {"on_each_member's_sign": {"agree": 2, "disagree": 0}, "on_each_pair's_order": {"agree": 1, "disagree": 0}, "mean_difference": -0.185, "mean_absolute_difference_as_percent_of_the_mean_size": 17.6, "mean_absolute_difference_in_changes_between_members_as_percent_of_their_mean_size": 170.0}, "RPBE against r²SCAN": {"on_each_member's_sign": {"agree": 2, "disagree": 0}, "on_each_pair's_order": {"agree": 0, "disagree": 0, "too_close_to_tell": 1}, "mean_difference": 0.075, "mean_absolute_difference_as_percent_of_the_mean_size": 7.1, "mean_absolute_difference_in_changes_between_members_as_percent_of_their_mean_size": 50.0}}}, {"quantity": "activation energy of that mover's dilute flux in the easiest direction less the perfect crystal's, in eV (with the segregation energy counted)", "methods_and_checks": ["r²SCAN forms and saddles in the DFT code, from a learned potential's search, with the other methods as single points on those structures, scaled to their own lattices. They're at 0 K, with one defect in a small periodic cell. Each activation energy counts from the lowest state in its own cell, so an interface that binds the mover can have a higher one than the crystal and still carry more. H, B, C, N and O were made to travel only as interstitials. Guests weren't tried inside the liner or cap. This sort missed its lab check, of activation energies along wires' interfaces. Differences between liners or caps were off by 0.39 eV, or 128% of their measured size. Real liners and caps are often amorphous, and ours are crystals."], "members": [{"member": "coincidence interface of Ru(0001) with Ti-terminated TiN(111)", "r²SCAN": -1.69, "PBEsol": -1.76, "RPBE": -1.57}, {"member": "coincidence interface of Ru(0001) with β-Si3N4(0001)", "r²SCAN": -1.87, "PBEsol": -2.01, "RPBE": -1.67}], "agreement": {"margin": 0.05, "all methods": {"on_each_member's_sign": {"agree": 2, "disagree": 0}, "on_each_pair's_order": {"agree": 1, "disagree": 0}}, "PBEsol against r²SCAN": {"on_each_member's_sign": {"agree": 2, "disagree": 0}, "on_each_pair's_order": {"agree": 1, "disagree": 0}, "mean_difference": -0.105, "mean_absolute_difference_as_percent_of_the_mean_size": 5.9, "mean_absolute_difference_in_changes_between_members_as_percent_of_their_mean_size": 38.9}, "RPBE against r²SCAN": {"on_each_member's_sign": {"agree": 2, "disagree": 0}, "on_each_pair's_order": {"agree": 1, "disagree": 0}, "mean_difference": 0.16, "mean_absolute_difference_as_percent_of_the_mean_size": 9.0, "mean_absolute_difference_in_changes_between_members_as_percent_of_their_mean_size": 44.4}}}]}